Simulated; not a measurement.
{"formula": "Rb2AsO3F", "space_group": "Pnma", "property": "effective masses", "method": {"name": "r²SCAN without spin–orbit coupling or phonons, as the bare bands' conductivity masses, averaged over each edge's carriers at 300 K", "program": "The DFT code and BoltzTraP2 26.3.1", "known_error": "We have no test on bands as narrow as its holes', whose masses depend strongly on the functional, and whose real carriers often hop as small polarons, while in our tests the electrons' masses of 12 semiconductors were 8% off HSE06's."}, "notes": ["A carrier's mass is the harmonic mean over directions.", "The distance to the next band is the least at one k-point, among the states within 0.1 eV of the edge.", "Values are capped at 50 mₑ. A heavier mass is only rough, and the interpolation's noise can make it far too light.", "The remaining notes are on the crystal's structure and ground state.", "The gap in r²SCAN is typically 20 to 30% too narrow, by our tests."], "structure": {"cell": {"a": 8.129, "b": 6.338, "c": 10.723}, "sites": [["Rb", "4c", 0.0137, 0.25, 0.2177], ["Rb", "4c", 0.1784, 0.25, 0.5709], ["As", "4c", 0.2387, 0.25, 0.9096], ["O", "4c", 0.3259, 0.25, 0.0497], ["O", "8d", 0.2404, 0.5287, 0.3292], ["F", "4c", 0.0215, 0.25, 0.9457]], "relaxed_in": "r²SCAN", "starting_structure": "a guess, made by putting other elements into another crystal's structure, and relaxing or resizing it with learned potentials"}, "values": {"electron_mass_mₑ": 0.52, "electron_masses_by_direction_mₑ": {"along a": 0.5, "along b": 0.53, "along c": 0.53}, "electron_density_of_states_mass_mₑ": 0.51, "effective_density_of_conduction_states_at_300_K_per_cm3": 9.2e+18, "conduction_bottom_at": "Γ", "distance_to_the_next_conduction_band_eV": 1.02, "hole_mass_mₑ": 5.6, "hole_masses_by_direction_mₑ": {"along b": 3.6, "along c": 4.1, "along a": "over 50"}, "hole_density_of_states_mass_mₑ": 7.4, "effective_density_of_valence_states_at_300_K_per_cm3": 5e+20, "valence_top_at": "Γ", "distance_to_the_next_valence_band_eV": 0.0}, "ground_state": {"method": "r²SCAN", "program": "dft", "energy_above_hull_meV_per_atom": 0, "magnetic_order": "none"}, "notes_on_the_results": {"notes": ["Holes, whose edge lies at Γ: 3.57 mₑ along b, 4.12 along c and 74 along a, with a harmonic mean of 5.59. Their density-of-states mass, with all bands and valleys, is 7.36 mₑ. At the edge's own wavevector, the next band lies 0.04 eV lower. Among the states within 0.1 eV of the edge, that vertical distance falls to zero."]}, "run_times": {"this_property": ["r²SCAN single point with band energies, 5 runs (28 atoms, 24 k-points): from 12 s (bands at 26 k-points) to 1.7 min (bands at 320 k-points) on 16 vCPUs, summing to 3.8 min.", "BoltzTraP2, band interpolation and Boltzmann transport (28 atoms, 11 bands, 256 irreducible k-points): 4 s on 4 vCPUs (Intel Xeon).", "Together these used 61 vCPU-minutes."]}}